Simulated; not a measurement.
{"reaction": "ZrF4 + HN(CH3)2 → Zr(N(CH3)2)F3 + HF", "what": "Protolysis in the gas: the N(CH3)2 of HN(CH3)2 takes the place of F on Zr, and that leaves with its H.", "about": "One reaction of two uncharged molecules in the gas. The first is a precursor for atomic layer or chemical vapour deposition, a fragment of one or the product of its earlier exchanges, and the other a co-reactant, etchant, by-product or radical that it may meet. Such reactions run where doses overlap, and are only analogues of those on a surface. The reaction was listed by rule, so the same pair may react faster in another way, and its molecules may never have been made. Each is taken as a monomer, though some, such as BH3 and many of Al's, dimerise. Formulas show which atoms are joined, and no multiple bonds.", "method": {"program": "PySCF 2.15.1, in Gaussian basis sets with density fitting. Elements beyond Kr have scalar-relativistic core potentials, and lighter ones no relativity.", "search": "The learned potential OrbMol-v2 searched each molecule's shapes, conformers and spins. It sought the path from random guesses with the bonds half made, and by drawing the free molecules together, and followed each saddle down on both sides. Isomers of one complex are taken to interconvert freely.", "structures": "The lowest few forms of each molecule and the lowest path's saddles were relaxed in ωB97X-D3(BJ), in def2-TZVP with def2-SVP on C and H. So were that path's intermediates, and the reactants' complex and the deepest one where the potential binds them by over 34 kJ/mol, in one whole spin. That functional also gave the harmonic vibrations (by finite differences), the dipoles, the Mayer bond orders and the Hirshfeld charges, whose free atoms are spherical, spin-restricted Hartree–Fock ones.", "energies": "Single points on those structures in def2-TZVPD, with no counterpoise correction. ωB97M-V is the main method, and each molecule has the spin that is lowest in it. Open shells are unrestricted, and so is a singlet saddle, pair's complex or molecule with a partly filled d shell, where ωB97X-D3(BJ) finds that lower. Those states were tested for stability only in that functional, from which the others start. The d⁰ molecules of Cr, Ru and Os were tested too, unless a doubt says otherwise, but are taken as open shells only where all four functionals prefer that by 8 kJ/mol or more, since exact exchange favours it. Other singlet molecules are restricted and untested. r²SCAN has no exact exchange, and usually puts barriers too low. Spin–orbit coupling is left out, but for the levels of free O, OH and halogen atoms, which are from separate first-order PBE0 runs in our DFT code.", "CCSD(T)": "On restricted Hartree–Fock orbitals with a frozen core, in def2-TZVPP, plus MP2's change on going to def2-QZVPP. It isn't extrapolated to a complete basis. Transition metals' outer s and p shells, and the d shells of Ga to Br and In to I, are correlated in these valence bases with no counterpoise correction, which overbinds their saddles and complexes (by up to 26 kJ/mol, or 39%, in a few tests in MP2).", "thermal_terms": "Ideal gases at 1 bar, of rigid rotors with unscaled harmonic vibrations, each in one conformer. The entropy of modes under about 100 cm⁻¹ is damped by Grimme's formula. All the methods share these terms.", "rates": "Transition-state theory from the free reactants over each saddle, with Eckart's tunnelling. That is in series with their meeting, as hard spheres 5 Å across, and with the products' parting, by detailed balance with such a meeting (or for a single product, with its falling apart at kT/h). They're forward rates, in the limit of high pressure, with any complex in a steady state. An error of 10 kJ/mol changes one eightfold at 300 °C. The shared entropies' error can be tenfold too, and isn't in the spread."}, "known_errors": ["Against measurements on small molecules, ωB97M-V missed three of our five marks. Its reaction enthalpies are off by 7 kJ/mol on average (8%) in 27 cases with no transition metal, which passed, and by 20 (24%) in 14 with one, which missed. Its 16 rates of abstraction are off threefold on average, which passed. Its 12 other rates are off twentyfold, and their changes between like cases by 106%, which missed. The worst are its only two of transition metals: Ti(NMe2)4 with NH3 is ten million times too slow, for no known reason, and Fe(CO)4 with H2, which changes spin, 20,000 times too fast. Its 20 activation energies are off by 7 kJ/mol (42%), which missed. In that order CCSD(T), which lacks that Ti case, is off by 6%, 16%, elevenfold, eightfold and 21%. Four more cases have no calculated rate. Nearly all the rates are of silanes and germanes, and none is of Mo, W, Ru, Rh or Ir, nor of an exchange between centres, a silylation, an addition to an oxo or a transfer of O.", "In 47 random cases with a rate, most of them small, a separate search from other random starts gave one over ten times higher in 1 (2%), by 300,000 times, and over ten times lower in 2.", "DFT refines only the potential's lowest saddle for a stage, unless that fails. "], "molecules": {"ZrF4": {"spin": "singlet", "reacting_bonds": ["Zr–F 1.90 Å, order 0.92"], "charges_e": ["Zr +1.06"], "dipole_D": 0.01, "symmetry_number": 12}, "HN(CH3)2": {"spin": "singlet", "reacting_bonds": ["H–N 1.01 Å, order 0.98"], "dipole_D": 1.07, "symmetry_number": 1}, "Zr(N(CH3)2)F3": {"spin": "singlet", "reacting_bonds": ["Zr–N 2.00 Å, order 0.99"], "charges_e": ["Zr +0.91"], "dipole_D": 3.06, "symmetry_number": 1}, "HF": {"spin": "singlet", "reacting_bonds": ["H–F 0.93 Å, order 0.97"], "dipole_D": 1.9, "symmetry_number": 1}}, "reaction_enthalpy_at_298_K_kJ_mol": {"ωB97M-V": 102.1, "PW6B95-D3(BJ)": 98.2, "PBE0-D3(BJ)": 95.2, "r²SCAN-D4": 103.1, "CCSD(T)": 92.7, "range": "10.4 kJ/mol, 11% of their mean size", "signs": "agree"}, "of_which_zero_point_kJ_mol": -9.8, "reaction_entropy_at_298_K_J_mol_K": -2.6, "ωB97M-V_reaction_free_energy_at_1_bar_kJ_mol": {"100 °C": 103.7, "200 °C": 104.5, "300 °C": 105.3, "400 °C": 106.0}, "paths": [{"whole_spin": "singlet", "tries": 128, "path": "The lowest found. A lower one may exist.", "stages": [{"saddle_between": "the reactants' complex and the products' complex, by descents on the potential, whose saddle is like this one", "imaginary_mode_cm-1": "175i", "enthalpy_over_the_free_reactants_at_298_K_kJ_mol": {"ωB97M-V": 75.4, "PW6B95-D3(BJ)": 75.1, "PBE0-D3(BJ)": 73.6, "r²SCAN-D4": 74.0, "CCSD(T)": 66.9, "range": "8.5 kJ/mol, 12% of their mean size", "signs": "agree"}, "of_which_zero_point_kJ_mol": -4.7, "entropy_at_298_K_J_mol_K": -134.5, "parting": ["Zr–F 2.53 Å, order 0.16", "H–N 2.66 Å, order 0.00"], "forming": ["Zr–N 2.02 Å, order 0.94", "H–F 0.94 Å, order 0.92"], "charge_on_the_first_reactants_atoms_e": -0.15, "structure_Å": "Zr 0.00 0.00 0.00; F -0.99 1.61 0.40; F 0.92 -0.96 1.39; F 1.38 0.66 -1.15; F -1.85 -0.79 1.54; C -1.50 -0.52 -2.48; H -2.59 -0.57 -2.66; H -1.21 0.55 -2.49; H -0.98 -0.99 -3.34; N -1.13 -1.14 -1.22; H -2.57 -0.68 0.96; C -1.44 -2.56 -1.15; H -2.52 -2.75 -1.26; H -1.12 -2.97 -0.18; H -0.92 -3.13 -1.95"}], "lowest_complexes_found": [{"what": "the reactants' complex", "enthalpy_over_the_free_reactants_at_298_K_kJ_mol": {"ωB97M-V": -111.4, "PW6B95-D3(BJ)": -105.5, "PBE0-D3(BJ)": -105.0, "r²SCAN-D4": -108.3, "range": "6.4 kJ/mol, 6% of their mean size", "signs": "agree"}, "entropy_at_298_K_J_mol_K": -154.4, "parting": ["Zr–F 1.93 Å, order 0.86", "H–N 1.02 Å, order 0.95"], "forming": ["Zr–N 2.42 Å, order 0.32", "H–F 2.86 Å, order 0.00"], "charge_on_the_first_reactants_atoms_e": -0.27}]}], "rates": {"°C": [100, 200, 300, 400], "log10_rate_constant_cm3_per_molecule_and_s": {"ωB97M-V": [-24.3, -21.8, -20.1, -19.0], "PW6B95-D3(BJ)": [-24.1, -21.7, -20.1, -19.0], "PBE0-D3(BJ)": [-23.9, -21.5, -20.0, -18.9], "r²SCAN-D4": [-24.2, -21.6, -20.0, -18.9], "CCSD(T)": [-23.0, -20.8, -19.4, -18.3], "range": [1.3, 1.0, 0.7, 0.7]}, "ωB97M-V_log10_chance_per_collision": [-14.8, -12.4, -10.8, -9.7], "ωB97M-V_limited_at_300_°C_by": "a saddle", "ωB97M-V_tunnelling_factor_at_the_highest_saddle": [1.0, 1.0, 1.0, 1.0]}, "run_times": ["search over shapes, conformers and spins, with the learned potential OrbMol-v2, 4 runs (2 to 13 atoms): 12 to 35 s each on 4 vCPUs (AMD EPYC).", "ωB97X-D3(BJ) relaxations and vibrations, and single points in four functionals, in PySCF, 2 runs (5 to 13 atoms): 78 to 772 s each on 8 vCPUs (AMD EPYC, Intel Xeon).", "ωB97X-D3(BJ) relaxations and vibrations, and single points in four functionals, in PySCF, 2 runs (2 to 10 atoms): 10 to 95 s each on 4 vCPUs (AMD EPYC).", "search for a reaction's path, with the learned potential OrbMol-v2, 2 runs (15 atoms): 189 to 316 s each on 16 vCPUs (AMD EPYC, Intel Xeon).", "ωB97X-D3(BJ) saddle search and vibrations, and single points in four functionals, in PySCF (15 atoms): 987 s on 8 vCPUs (Intel Xeon).", "ωB97X-D3(BJ) relaxation of a complex, its vibrations, and single points in four functionals, in PySCF (15 atoms): 924 s on 8 vCPUs (AMD EPYC).", "CCSD(T) in a triple-zeta basis, and MP2 in that and a quadruple-zeta one, in PySCF (15 atoms): 3,223 s on 32 vCPUs (AMD EPYC).", "CCSD(T) in a triple-zeta basis, and MP2 in that and a quadruple-zeta one, in PySCF (5 atoms): 151 s on 8 vCPUs (AMD EPYC).", "CCSD(T) in a triple-zeta basis, and MP2 in that and a quadruple-zeta one, in PySCF, 2 runs (2 to 10 atoms): 4 to 91 s each on 4 vCPUs (AMD EPYC).", "CCSD(T) in a triple-zeta basis, and MP2 in that and a quadruple-zeta one, in PySCF (13 atoms): 1,608 s on 16 vCPUs (AMD EPYC)."]}